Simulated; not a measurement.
{"formula": "ScFe6Ge6", "space_group": "Cmcm", "property": "orbital make-up of the electronic states", "method": {"name": "r²SCAN, with Löwdin's projections of the states", "program": "our DFT code", "known_error": "In our tests on 61 crystals, our DFT code and VASP agreed within 0.05 eV on a centre and 1 point on a share nine times in ten, but another choice of orbitals often changes a share by 10 to 60% of itself, and typically moves a centre by 0.1 eV, or by 0.3 for an early metal's d and 0.7 for a metal's p."}, "notes": ["Our DFT code projects the states on free atoms' orbitals, made orthogonal by Löwdin's method, and our own script averages over energy, so counts and shares are approximate.", "A shell's centre is the mean energy of the middle 80% of its filled states, over all its element's atoms, and its marks are the means around their 10% and 90% points. Its count includes its share of the bonds, so a formally empty shell has one too.", "Energies are from the Fermi level, and states are counted down to −12 eV, or −17 for Sc 3d, Ge 4s and Ge 4p. A shell may have gaps between its marks, so its centre is a mean and needn't be a level. Weight in a distant band can pull a mark far out, and the centre too.", "Densities of states are of both spins, and are converged to about 5%, except beside narrow peaks and in dips. Those at the Fermi level are averaged over about 0.1 eV, so beside a steep edge they take in its tail.", "The rest of the states lies in shells that aren't named, such as most elements' outer s, or in no orbital, as between the atoms. Most metals' empty p shells aren't projected on, so their neighbours' counts and shares take in part of that weight.", "The d shell of Sc is wide enough to take in part of the neighbours' states, so its weight in the filled states and at the Fermi level can be too high.", "The remaining notes are on the crystal's structure and ground state.", "r²SCAN can give a metal moments that are too large, or that the real one lacks, and can choose the wrong order."], "structure": {"cell": {"a": 8.102, "b": 17.526, "c": 5.068}, "sites": [["Sc", "4c", 0, 0.1261, 0.25], ["Fe", "8d", 0.25, 0.25, 0], ["Fe", "8e", 0.2487, 0, 0], ["Fe", "8g", 0.2495, 0.375, 0.25], ["Ge", "4c", 0, 0.2921, 0.25], ["Ge", "4c", 0, 0.4597, 0.25], ["Ge", "4c", 0, 0.793, 0.25], ["Ge", "4c", 0, 0.9578, 0.25], ["Ge", "8g", 0.158, 0.6249, 0.25]], "relaxed_in": "r²SCAN", "starting_structure": "a guess, made by putting other elements into another crystal's structure, and relaxing or resizing it with learned potentials"}, "values": {"filled_shells": {"Sc 3d": {"electrons_per_atom": 2.1, "centre_eV": -2.57, "lower_mark_eV": -7.6, "upper_mark_eV": -0.4}, "Fe 3d": {"electrons_per_atom": 6.8, "centre_eV": -2.97, "lower_mark_eV": -5.1, "upper_mark_eV": -1.1}, "Ge 4s": {"electrons_per_atom": 1.5, "centre_eV": -9.44, "lower_mark_eV": -12.1, "upper_mark_eV": -4.3}, "Ge 4p": {"electrons_per_atom": 3.0, "centre_eV": -4.21, "lower_mark_eV": -8.4, "upper_mark_eV": -1.4}}, "states_at_the_fermi_level_per_eV_per_atom": 0.38, "mean_states_per_eV_per_atom_in_ranges_from_the_fermi_level": {"−1.5 to 0 eV": 0.5, "−0.3 to 0 eV": 0.3, "0 to 0.3 eV": 0.46, "0 to 1.5 eV": 0.77}, "shares_at_the_fermi_level_percent": {"Fe 3d": 58, "Ge 4p": 19, "Sc 3d": 14, "Ge 4s": 4, "the rest": 5}, "states_at_the_fermi_level_per_eV_per_atom_of_its_element": {"Sc 3d": 0.7, "Fe 3d": 0.48, "Ge 4s": 0.034, "Ge 4p": 0.15}}, "ground_state": {"method": "r²SCAN", "program": "our DFT code", "energy_above_hull_meV_per_atom": 0, "magnetic_order": "antiferromagnetic"}, "notes_on_the_results": {"notes": ["Within 1.5 eV of the Fermi level the density of states, per eV and atom and averaged over about 0.1 eV, is highest (1.34) at +1.10 eV. Within 1.5 eV of the Fermi level it is lowest (0.28) at −0.15 eV."]}, "run_times": {"this_property": ["Our DFT code, r²SCAN single point with density of states (52 atoms, 105 k-points, 416-point k-mesh for the density of states, spin-polarised): 22 min on 16 vCPUs (Intel Xeon)."]}}